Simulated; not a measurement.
{"material": "Fm-3m Ar(100) on I-42m Cu₂WS₄(001)", "family": "junctions of semiconductors and insulators", "design": {"substrate": "Cu2WS4", "film": "Ar", "fit": 1}, "method": "One abrupt interface between two stoichiometric slabs in vacuum, at 0 K, with the film strained to the substrate. Indices are on the axes of each space group's standard setting. Each crystal was relaxed beforehand in r²SCAN+rVV10 in VASP. The learned potential PET-MAD ranked its faces and endings, and with D3 chose the arrangement, and but for magnetic metals and some other magnets set the film's thinning and inner displacements and each slab's far face, which DFT holds as they are. r²SCAN+rVV10 in our DFT code (PAW, 480 eV, dipole correction) relaxed up to 6 Å on each side of the interface, and the same atoms of each slab alone, for up to three pairs of endings. The values are those of the pair with the highest work of separation less the cost of its two cuts, which is the potential's less what the bare slabs gain in DFT. Band edges are those of the unstrained bulk crystals in HSE06, plus any spin–orbit shift from r²SCAN in VASP, lined up by the atoms' potentials in each slab's middle, and followed to the interface along any field there.", "check_against_measurements": {"summary": "The valence offsets were compared with published measurements on 103 pairs, whatever face was measured, and the conduction offsets on 40, many of them derived from measured gaps. They were 0.91 and 0.93 eV off (root mean square). Half of the valence offsets were within 0.38 eV, but 19 missed by over 1 eV, and the worst by 3.9 eV. Sorted afterwards, those with a face that is said to be made neutral by a partly filled plane, or with a warning of a field, did no better than predicting no change, and those with a gap of over 6 eV were about 1.2 eV off. The work and the dipole are unchecked. About a fifth of the library was added after this comparison: most of its magnets, ordered alloys and semimetals, every crystal of over 24 atoms, and those with Pr, Nd or a noble gas.", "properties": {"valence offset": {"bar": "missed, with a mean error in a change of 0.92 eV, against a bar of 0.35 and 1.76 for predicting no change", "least_change_taken_as_resolved": "0.95 eV"}, "conduction offset": {"bar": "missed, with a mean error in a change of 0.70 eV, against a bar of 0.35 and 1.42 for predicting no change", "least_change_taken_as_resolved": "0.95 eV"}}}, "known_limit": "Our DFT code often warns that a k-mesh, which is shifted off Γ, lacks the crystal's symmetry. For 107 bulk crystals with that warning, the HSE06 gaps were within 0.1 eV of VASP's. Its effect on the slabs is untested.", "warnings": ["Nothing tests how far the two crystals would react in time, or whether this interface could be grown. Other faces, endings or oxygen contents can give very different values."], "substrate": {"formula": "Cu2WS4", "space_group": "I-42m", "lattice_lengths_A": [5.397, 5.397, 10.104], "face": "(001)", "cells_in_the_ending": 1, "outer_planes_before_relaxing": "S₂, Cu₂W at 1.3 Å, S₂ at 2.6 Å", "on_the_relaxed_bare_face": "each element's outermost atom lies at a depth of 0.0 Å for S, 1.3 Å for W and 1.3 Å for Cu", "hse06_gap_eV": 2.3, "r2scan_rvv10_gap_without_spin_orbit_coupling_eV": 1.61, "spin_orbit_coupling_included": true, "bare_ionisation_energy_eV": 6.32, "bare_electron_affinity_eV": 4.02}, "film": {"formula": "Ar", "space_group": "Fm-3m", "lattice_lengths_A": [5.176, 5.176, 5.176], "face": "(100)", "cells_in_the_ending": 1, "outer_planes_before_relaxing": "Ar, Ar at 2.6 Å", "note": "The lattice lengths are the unstrained crystal's, and the bare levels the strained film's.", "hse06_gap_eV": 10.41, "r2scan_rvv10_gap_without_spin_orbit_coupling_eV": 9.53, "spin_orbit_coupling_included": false, "bare_ionisation_energy_eV": 10.91, "bare_electron_affinity_eV": 0.49}, "fit": "2 cells of Ar(100) on 1 of Cu₂WS₄(001), with [010] along [100], in 29.1 Å² and 42 atoms; the film is strained by +4.3% and +4.3% in the plane and −5.7% along its normal", "values": {"valence_offset_eV": -4.66, "conduction_offset_eV": 3.45, "work_of_separation_J_per_m2": 0.16, "shortest_distance_across_A": 3.86, "interface_dipole_eV": -0.08, "alignment": "straddling (type I), with the lower conduction edge in Cu₂WS₄ and the higher valence edge in Cu₂WS₄"}, "standard_errors": {}, "definitions": {"valence_offset_eV": "The film's valence edge less the substrate's.", "conduction_offset_eV": "The film's conduction edge less the substrate's.", "work_of_separation_J_per_m2": "The energy to part the interface into two relaxed slabs, with the film still strained.", "shortest_distance_across_A": "The shortest distance between an atom of the substrate and one of the film.", "interface_dipole_eV": "How far joining raises the film's levels against the substrate's, from where a common vacuum level puts them."}, "search": ["the learned potential PET-MAD, with D3's dispersion, relaxed 32 placings, and has a work of separation of 0.12 J/m² for this one", "Cu₂WS₄ ends, before relaxing and in one cell of its face, in S₂, Cu₂W at 1.3 Å, S₂ at 2.6 Å"], "other_endings": [], "bonding": "shortest distance across 3.86 Å (Ar–S, the film's atom first); contacts within 1.17 times their covalent radii and 0.7 Å of both atoms' shortest: none", "structure": {"cell_A": [[5.397, 0.0, 0.0], [0.0, 5.397, 0.0], [0.0, 0.0, 50.4]], "symbols": "S S Cu Cu W S S S S Cu Cu W S S S S Cu Cu W S S S S Cu Cu W S S Ar Ar Ar Ar Ar Ar Ar Ar Ar Ar Ar Ar Ar Ar", "substrate_atoms": 28, "positions_from_the_learned_potential_A": [[3.99, 3.99, 7.18], [1.41, 1.41, 7.18], [0.0, 2.69, 8.48], [2.7, 0.0, 8.48], [2.7, 2.7, 8.47], [1.41, 3.98, 9.77], [3.98, 1.41, 9.77], [1.29, 1.29, 12.3], [4.11, 4.11, 12.3], [2.7, 0.0, 13.59], [0.0, 2.7, 13.59], [0.0, 0.0, 13.59], [4.11, 1.29, 14.88], [1.29, 4.11, 14.88], [3.99, 3.99, 17.35], [1.41, 1.41, 17.35], [0.0, 2.7, 18.64], [2.7, 0.0, 18.64], [2.7, 2.7, 18.64], [1.41, 3.99, 19.93], [3.99, 1.41, 19.93], [1.28, 1.28, 22.44], [4.12, 4.12, 22.45], [2.7, 5.4, 23.73], [0.0, 2.7, 23.73], [0.0, 0.0, 23.75], [4.1, 1.3, 25.03], [1.3, 4.1, 25.03], [1.34, 1.33, 43.22], [1.35, 4.03, 40.59], [1.35, 1.35, 38.0], [1.35, 4.05, 35.56], [1.35, 1.35, 33.12], [1.32, 4.05, 30.61], [1.38, 1.37, 28.08], [4.04, 4.03, 43.22], [4.04, 1.34, 40.59], [4.05, 4.05, 38.0], [4.05, 1.35, 35.56], [4.05, 4.05, 33.12], [4.05, 1.32, 30.6], [3.99, 3.99, 28.07]], "relaxed_positions_A": [[3.99, 3.99, 7.18], [1.41, 1.41, 7.18], [0.0, 2.69, 8.48], [2.7, 0.0, 8.48], [2.7, 2.7, 8.47], [1.41, 3.98, 9.77], [3.98, 1.41, 9.77], [1.29, 1.29, 12.3], [4.11, 4.11, 12.3], [2.7, 0.0, 13.59], [0.0, 2.7, 13.59], [0.0, 0.0, 13.59], [4.11, 1.29, 14.88], [1.29, 4.11, 14.88], [3.99, 3.99, 17.35], [1.41, 1.41, 17.35], [0.0, 2.7, 18.64], [2.7, 0.0, 18.64], [2.7, 2.7, 18.64], [1.41, 3.99, 19.93], [3.99, 1.41, 19.93], [1.28, 1.28, 22.49], [4.11, 4.11, 22.49], [2.7, 5.4, 23.77], [-0.0, 2.7, 23.77], [-0.0, -0.0, 23.78], [4.11, 1.29, 25.07], [1.29, 4.11, 25.07], [1.33, 1.32, 43.11], [1.34, 4.02, 40.48], [1.34, 1.34, 37.89], [1.34, 4.04, 35.45], [1.34, 1.34, 33.01], [1.33, 4.05, 30.5], [1.35, 1.35, 27.89], [4.03, 4.02, 43.11], [4.04, 1.33, 40.48], [4.04, 4.04, 37.89], [4.04, 1.34, 35.45], [4.04, 4.04, 33.01], [4.04, 1.34, 30.49], [4.02, 4.02, 27.89]], "largest_force_eV_per_A": 0.025}, "run_times": ["structure search with the learned potential PET-MAD and D3 (42 atoms): 130 s on 16 vCPUs (AMD EPYC).", "r²SCAN+rVV10 potentials and edges of a bulk crystal in our DFT code, 2 runs (1 to 7 atoms): 9 s each on 16 vCPUs (AMD EPYC, Intel Xeon).", "HSE06 band edges of a bulk crystal in our DFT code, 2 runs (1 to 7 atoms): 5 to 12 s each on 16 vCPUs (AMD EPYC).", "r²SCAN+rVV10 relaxation of a slab in our DFT code, 3 runs (14 to 42 atoms): 13 to 91 s each on 16 vCPUs (AMD EPYC).", "r²SCAN+rVV10 single point of a slab in our DFT code, 3 runs (14 to 42 atoms): 9 to 31 s each on 16 vCPUs (AMD EPYC)."]}